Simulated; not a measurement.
{"series": "Local modes of Ge_Si–H_i in β-Si₃N₄, by charge", "what_changes": "the charge", "about": "These values are gathered from the members' own records, and the series may have further members that aren't given here. A pair of members is compared in the methods that have both. The methods disagree on it if two put it in opposite orders, each by more than any stated margin, and it's otherwise too close to tell if one is within that margin. Signs are counted likewise. A percentage is null where the mean size is within the margin. Agreement between methods doesn't show that they're right.", "quantities": [{"quantity": "the harmonic wavenumber of the highest local vibrational mode of the defect's light atoms and their neighbours, in cm⁻¹", "methods_and_checks": ["Plane-wave PAW DFT in VASP, by finite displacements, in cells of 64 to 224 sites. Each method relaxes the defect itself, on one fixed lattice. A mode counts as local only outside the host's phonon bands, so a defect with none may still vibrate faster than one whose mode lies in a gap between them. Another method's value is for the mode that is highest in r²SCAN, though it may not be that method's own highest. It's r²SCAN's value times their ratio, which may be from a smaller cell or fewer k-points. A small v is a vacancy. For modes of H, r²SCAN passed a check against 43 measured lines, mostly stretches, in Si, Ge, III–V and II–VI compounds and oxides. Taking the anharmonic fundamental where one is given, it was 3.3% off on average and 12% at worst, and its changes between defects in one host were 15% off, with the right sign in all 61 that were over 3%. Ten of those stretches have only a harmonic value, which was 5% too high on average. With the same anharmonic shifts, HSE06 was about 4% off (mostly too high), PBEsol 6% (mostly too low) and RPBE 3%."], "members": [{"member": "-1", "note": "In r²SCAN it lies 216% above the host's phonon bands. The light atom with the largest share is H (94%), which is nearest to N at 1.01 Å.", "r²SCAN": 3537.0, "HSE06": 3568.0, "PBEsol": 3373.0, "RPBE": 3466.0}, {"member": "+1", "note": "In r²SCAN it lies 122% above the host's phonon bands. The light atom with the largest share is H (92%), which is nearest to N at 1.07 Å.", "r²SCAN": 2484.0, "HSE06": 2557.0, "PBEsol": 2181.0, "RPBE": 2405.0}], "agreement": {"margin": 10.0, "all methods": {"on_each_member's_sign": {"agree": 2, "disagree": 0}, "on_each_pair's_order": {"agree": 1, "disagree": 0}}, "HSE06 against r²SCAN": {"on_each_member's_sign": {"agree": 2, "disagree": 0}, "on_each_pair's_order": {"agree": 1, "disagree": 0}, "mean_difference": 52.0, "mean_absolute_difference_as_percent_of_the_mean_size": 1.7, "mean_absolute_difference_in_changes_between_members_as_percent_of_their_mean_size": 4.0}, "PBEsol against r²SCAN": {"on_each_member's_sign": {"agree": 2, "disagree": 0}, "on_each_pair's_order": {"agree": 1, "disagree": 0}, "mean_difference": -234.0, "mean_absolute_difference_as_percent_of_the_mean_size": 7.8, "mean_absolute_difference_in_changes_between_members_as_percent_of_their_mean_size": 13.2}, "RPBE against r²SCAN": {"on_each_member's_sign": {"agree": 2, "disagree": 0}, "on_each_pair's_order": {"agree": 1, "disagree": 0}, "mean_difference": -75.0, "mean_absolute_difference_as_percent_of_the_mean_size": 2.5, "mean_absolute_difference_in_changes_between_members_as_percent_of_their_mean_size": 0.8}}}]}